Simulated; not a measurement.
{"material": "P3₁21 Te(10-10) on Pnma CaMnO₃(001)", "family": "junctions of semiconductors and insulators", "design": {"substrate": "CaMnO3", "film": "Te", "fit": 1}, "method": "One abrupt interface between two stoichiometric slabs in vacuum, at 0 K, with the film strained to the substrate. Indices are on the axes of each space group's standard setting. Each crystal was relaxed beforehand in r²SCAN+rVV10 in VASP. The learned potential PET-MAD ranked its faces and endings, and with D3 chose the arrangement, and but for magnetic metals and some other magnets set the film's thinning and inner displacements and each slab's far face, which DFT holds as they are. r²SCAN+rVV10 in our DFT code (PAW, 480 eV, dipole correction) relaxed up to 6 Å on each side of the interface, and the same atoms of each slab alone, for up to three pairs of endings. The values are those of the pair with the highest work of separation less the cost of its two cuts, which is the potential's less what the bare slabs gain in DFT. Band edges are those of the unstrained bulk crystals in HSE06, plus any spin–orbit shift from r²SCAN in VASP, lined up by the atoms' potentials in each slab's middle, and followed to the interface along any field there.", "check_against_measurements": {"summary": "The valence offsets were compared with published measurements on 103 pairs, whatever face was measured, and the conduction offsets on 40, many of them derived from measured gaps. They were 0.91 and 0.93 eV off (root mean square). Half of the valence offsets were within 0.38 eV, but 19 missed by over 1 eV, and the worst by 3.9 eV. Sorted afterwards, those with a face that is said to be made neutral by a partly filled plane, or with a warning of a field, did no better than predicting no change, and those with a gap of over 6 eV were about 1.2 eV off. The work and the dipole are unchecked. About a fifth of the library was added after this comparison: most of its magnets, ordered alloys and semimetals, every crystal of over 24 atoms, and those with Pr, Nd or a noble gas.", "properties": {"valence offset": {"bar": "missed, with a mean error in a change of 0.92 eV, against a bar of 0.35 and 1.76 for predicting no change", "least_change_taken_as_resolved": "0.95 eV"}, "conduction offset": {"bar": "missed, with a mean error in a change of 0.70 eV, against a bar of 0.35 and 1.42 for predicting no change", "least_change_taken_as_resolved": "0.95 eV"}}}, "warnings": ["Real CaMnO₃ has another antiferromagnetic order than this one.", "HSE06 can miss a magnet's gap by over 1 eV. It makes those of iron(III)'s and chromium(III)'s oxides too wide, and those of manganese(II)'s compounds too narrow.", "Nothing tests how far the two crystals would react in time, or whether this interface could be grown. Other faces, endings or oxygen contents can give very different values."], "caution": "Some of these results are doubtful; see the notes after them.", "substrate": {"formula": "CaMnO3", "space_group": "Pnma", "lattice_lengths_A": [5.281, 7.41, 5.243], "face": "(001)", "cells_in_the_ending": 1, "outer_planes_before_relaxing": "O₂, O at 0.7 Å, Ca₂Mn₂ at 1.1 Å, O at 1.5 Å", "on_the_relaxed_bare_face": "each element's outermost atom lies at a depth of 0.0 Å for O, 0.8 Å for Ca and 1.0 Å for Mn", "space_group_note": "The group is that without the spins. The cell was relaxed in a magnetic order of lower symmetry.", "hse06_gap_eV": 1.91, "r2scan_rvv10_gap_without_spin_orbit_coupling_eV": 1.12, "spin_orbit_coupling_included": false, "bare_ionisation_energy_eV": 7.34, "bare_electron_affinity_eV": 5.43}, "film": {"formula": "Te", "space_group": "P3_121", "lattice_lengths_A": [4.467, 4.467, 5.95], "face": "(10-10)", "cells_in_the_ending": 1, "outer_planes_before_relaxing": "Te, Te at 1.0 Å, Te at 2.1 Å", "note": "The lattice lengths are the unstrained crystal's, and the bare levels the strained film's.", "hse06_gap_eV": 0.41, "r2scan_rvv10_gap_without_spin_orbit_coupling_eV": 0.34, "spin_orbit_coupling_included": true, "bare_ionisation_energy_eV": 4.72, "bare_electron_affinity_eV": 4.3}, "fit": "3 cells of Te(10-10) on 2 of CaMnO₃(001), with [1-21-3] along [010], in 78.3 Å² and 234 atoms; the film is strained by +2.0% and −3.7% in the plane and +0.4% along its normal", "values": {"valence_offset_eV": 2.3, "conduction_offset_eV": 0.8, "work_of_separation_J_per_m2": 0.39, "shortest_distance_across_A": 2.51, "interface_dipole_eV": -0.33, "alignment": "a broken gap (type III), with the lower conduction edge in CaMnO₃ and the higher valence edge in Te"}, "standard_errors": {"valence_offset_eV": 0.2, "conduction_offset_eV": 0.2, "interface_dipole_eV": 0.2}, "definitions": {"valence_offset_eV": "The film's valence edge less the substrate's.", "conduction_offset_eV": "The film's conduction edge less the substrate's.", "work_of_separation_J_per_m2": "The energy to part the interface into two relaxed slabs, with the film still strained.", "shortest_distance_across_A": "The shortest distance between an atom of the substrate and one of the film.", "interface_dipole_eV": "How far joining raises the film's levels against the substrate's, from where a common vacuum level puts them.", "standard_errors": "Rough allowances for tied endings, a field in a slab, charge in r²SCAN's bands or a semimetal's gap on the k-mesh. They aren't statistical, and leave out the method's own error."}, "search": ["the learned potential PET-MAD, with D3's dispersion, relaxed 32 placings, and has a work of separation of 0.40 J/m² for this one", "CaMnO₃ ends, before relaxing and in one cell of its face, in O₂, O at 0.7 Å, Ca₂Mn₂ at 1.1 Å, O at 1.5 Å", "Te ends, before relaxing and in one cell of its face, in Te, Te at 1.0 Å, Te at 2.1 Å", "Te is chiral, and the search may have laid it in either hand", "the potential has no spin, and was given Ge in place of Mn"], "other_endings": [], "bonding": "shortest distance across 2.51 Å (Te–O, the film's atom first); contacts within 1.17 times their covalent radii and 0.7 Å of both atoms' shortest: Te–Ca 2.6 per nm² at 3.44–3.66 Å", "magnetism": ["bulk CaMnO₃ is antiferromagnetic, with 2.7 µB on Mn, which came lowest from 4 collinear starts in VASP's r²SCAN before it was relaxed, by 2 meV for each magnetic atom; longer and non-collinear orders weren't tried, and the real crystal's may differ", "in our DFT code's spheres, which differ from VASP's, its magnetic atoms nearest the interface have 2.2 to 2.3 µB on Mn, against 2.2 µB on Mn at the bare face; inside the slab they have 2.4 µB on Mn", "CaMnO₃'s cells are counted as magnetic ones, and its slab's moments needn't cancel", "with spins started as in the bulk, the joined cell has 0.0 µB, and its parts 0.0"], "moments_of_the_structures_atoms_bohr_magnetons": [-0.08, 0.08, -0.0, -0.0, 2.29, -2.29, 0.0, -0.0, -0.04, 0.04, -0.03, 0.03, 0.0, 0.0, 2.45, -2.45, 0.0, 0.0, -0.05, 0.05, -0.05, 0.05, 0.0, -0.0, 2.44, -2.44, 0.0, 0.0, -0.05, 0.05, -0.04, 0.04, 0.0, -0.0, 2.44, -2.44, -0.0, 0.0, -0.04, 0.04, -0.05, 0.05, 0.0, -0.0, 2.44, -2.44, 0.0, 0.0, -0.05, 0.05, -0.04, 0.04, 0.0, -0.0, 2.44, -2.44, -0.0, 0.0, -0.04, 0.04, -0.05, 0.05, -0.0, 0.0, 2.44, -2.45, -0.0, 0.0, -0.05, 0.05, -0.05, 0.05, 0.0, 0.0, 2.44, -2.43, 0.0, -0.0, -0.03, 0.02, -0.05, 0.05, -0.0, 0.0, 2.24, -2.25, 0.0, -0.0, -0.06, 0.11, -0.08, 0.08, -0.0, -0.0, 2.29, -2.29, 0.0, -0.0, -0.04, 0.04, -0.03, 0.03, 0.0, 0.0, 2.45, -2.45, 0.0, 0.0, -0.05, 0.05, -0.05, 0.05, 0.0, -0.0, 2.44, -2.44, 0.0, 0.0, -0.05, 0.05, -0.04, 0.04, 0.0, -0.0, 2.44, -2.44, -0.0, 0.0, -0.04, 0.04, -0.05, 0.05, 0.0, -0.0, 2.44, -2.44, -0.0, 0.0, -0.05, 0.05, -0.04, 0.04, 0.0, -0.0, 2.44, -2.44, -0.0, 0.0, -0.04, 0.04, -0.05, 0.05, -0.0, -0.0, 2.44, -2.44, 0.0, -0.0, -0.05, 0.05, -0.05, 0.05, -0.0, -0.0, 2.42, -2.43, -0.0, -0.0, -0.04, 0.03, -0.04, 0.05, -0.01, 0.0, 2.27, -2.31, 0.0, -0.0, -0.07, 0.08, 0.0, 0.0, -0.0, 0.0, 0.0, -0.0, 0.0, 0.0, -0.0, 0.0, 0.0, -0.0, 0.0, -0.0, 0.0, 0.0, -0.01, -0.01, 0.0, 0.0, -0.0, 0.0, 0.0, -0.0, 0.0, 0.0, 0.0, -0.0, 0.0, -0.0, -0.0, 0.0, -0.0, 0.0, -0.0, 0.0, 0.0, 0.0, -0.0, 0.0, 0.0, -0.0, 0.0, 0.0, -0.0, 0.0, 0.0, 0.0, 0.0, -0.0, -0.0, -0.0, 0.0, -0.0], "structure": {"cell_A": [[0.0, 7.41, 0.0], [-10.562, 0.0, 0.0], [0.0, 0.0, 60.48]], "symbols": "O O O Ca Mn Mn Ca O O O O O O Ca Mn Mn Ca O O O O O O Ca Mn Mn Ca O O O O O O Ca Mn Mn Ca O O O O O O Ca Mn Mn Ca O O O O O O Ca Mn Mn Ca O O O O O O Ca Mn Mn Ca O O O O O O Ca Mn Mn Ca O O O O O O Ca Mn Mn Ca O O O O O O Ca Mn Mn Ca O O O O O O Ca Mn Mn Ca O O O O O O Ca Mn Mn Ca O O O O O O Ca Mn Mn Ca O O O O O O Ca Mn Mn Ca O O O O O O Ca Mn Mn Ca O O O O O O Ca Mn Mn Ca O O O O O O Ca Mn Mn Ca O O O O O O Ca Mn Mn Ca O O O Te Te Te Te Te Te Te Te Te Te Te Te Te Te Te Te Te Te Te Te Te Te Te Te Te Te Te Te Te Te Te Te Te Te Te Te Te Te Te Te Te Te Te Te Te Te Te Te Te Te Te Te Te Te", "substrate_atoms": 180, "positions_from_the_learned_potential_A": [[-3.79, 3.61, 6.85], [-3.79, 0.1, 6.85], [-5.51, 5.56, 7.39], [-2.62, 1.85, 7.71], [-5.15, 7.35, 7.94], [-5.15, 3.76, 7.94], [-2.66, 5.56, 7.42], [-0.27, 1.85, 8.04], [-1.57, 3.95, 8.86], [-1.57, 7.16, 8.86], [-4.24, 3.95, 9.5], [-4.24, 7.16, 9.5], [-2.76, 1.85, 10.07], [-0.25, 5.56, 10.49], [-2.65, 7.4, 10.45], [-2.65, 3.71, 10.45], [-5.14, 1.85, 10.49], [-2.56, 5.56, 10.83], [-1.14, 3.44, 11.57], [-1.14, 0.27, 11.57], [-3.76, 3.45, 12.0], [-3.76, 0.26, 12.0], [-5.23, 5.56, 12.75], [-2.43, 1.85, 13.06], [-5.28, 0.0, 13.1], [-5.28, 3.7, 13.1], [-2.85, 5.56, 13.14], [-0.05, 1.85, 13.45], [-1.53, 3.97, 14.2], [-1.53, 7.15, 14.2], [-4.17, 3.97, 14.62], [-4.17, 7.15, 14.62], [-2.69, 1.85, 15.37], [-0.21, 5.56, 15.68], [-2.64, 0.0, 15.72], [-2.64, 3.7, 15.72], [-5.07, 1.85, 15.76], [-2.59, 5.56, 16.07], [-1.11, 3.44, 16.82], [-1.11, 0.26, 16.82], [-3.75, 3.44, 17.24], [-3.75, 0.26, 17.24], [-5.23, 5.56, 17.99], [-2.43, 1.85, 18.3], [-5.28, 0.0, 18.34], [-5.28, 3.7, 18.34], [-2.85, 5.56, 18.38], [-0.05, 1.85, 18.69], [-1.53, 3.97, 19.44], [-1.53, 7.15, 19.44], [-4.17, 3.97, 19.86], [-4.17, 7.15, 19.86], [-2.69, 1.85, 20.61], [-0.21, 5.56, 20.92], [-2.64, 0.0, 20.96], [-2.64, 3.7, 20.96], [-5.07, 1.85, 21.0], [-2.59, 5.56, 21.32], [-1.11, 3.44, 22.06], [-1.11, 0.26, 22.06], [-3.75, 3.44, 22.49], [-3.75, 0.26, 22.49], [-5.23, 5.56, 23.23], [-2.43, 1.85, 23.55], [-5.28, 0.0, 23.58], [-5.28, 3.7, 23.58], [-2.85, 5.56, 23.62], [-0.05, 1.85, 23.94], [-1.52, 3.96, 24.69], [-1.51, 7.16, 24.69], [-4.14, 3.96, 25.12], [-4.14, 7.15, 25.12], [-2.71, 1.85, 25.86], [-0.14, 5.56, 26.2], [-2.62, 0.01, 26.23], [-2.62, 3.7, 26.23], [-5.03, 1.86, 26.19], [-2.53, 5.56, 26.6], [-1.03, 3.47, 27.2], [-1.03, 0.23, 27.2], [-3.7, 3.45, 27.84], [-3.7, 0.26, 27.84], [-5.02, 5.56, 28.58], [-2.63, 1.84, 29.32], [-5.39, 0.05, 28.71], [-5.39, 3.67, 28.72], [-2.69, 5.56, 28.92], [-10.36, 1.85, 29.29], [-1.47, 3.8, 29.85], [-1.51, 7.29, 29.84], [-9.07, 3.61, 6.85], [-9.07, 0.1, 6.85], [-0.23, 5.56, 7.39], [-7.9, 1.85, 7.71], [-10.43, 7.35, 7.94], [-10.43, 3.76, 7.94], [-7.94, 5.56, 7.42], [-5.55, 1.85, 8.04], [-6.85, 3.95, 8.86], [-6.85, 7.16, 8.86], [-9.52, 3.95, 9.5], [-9.53, 7.16, 9.5], [-8.04, 1.85, 10.07], [-5.53, 5.56, 10.49], [-7.93, 7.4, 10.45], [-7.93, 3.71, 10.45], [-10.42, 1.85, 10.49], [-7.85, 5.56, 10.83], [-6.43, 3.44, 11.57], [-6.43, 0.27, 11.57], [-9.05, 3.45, 12.0], [-9.05, 0.26, 12.0], [-10.51, 5.56, 12.75], [-7.71, 1.85, 13.06], [0.0, 0.0, 13.1], [0.0, 3.7, 13.1], [-8.13, 5.56, 13.14], [-5.33, 1.85, 13.45], [-6.81, 3.97, 14.2], [-6.81, 7.15, 14.2], [-9.45, 3.97, 14.62], [-9.45, 7.15, 14.62], [-7.97, 1.85, 15.37], [-5.49, 5.56, 15.68], [-7.92, 0.0, 15.72], [-7.92, 3.7, 15.72], [-10.35, 1.85, 15.76], [-7.87, 5.56, 16.07], [-6.39, 3.44, 16.82], [-6.39, 0.26, 16.82], [-9.03, 3.44, 17.24], [-9.03, 0.26, 17.24], [-10.51, 5.56, 17.99], [-7.71, 1.85, 18.3], [0.0, 0.0, 18.34], [0.0, 3.7, 18.34], [-8.13, 5.56, 18.38], [-5.33, 1.85, 18.69], [-6.81, 3.97, 19.44], [-6.81, 7.15, 19.44], [-9.45, 3.97, 19.86], [-9.45, 7.15, 19.86], [-7.97, 1.85, 20.61], [-5.49, 5.56, 20.92], [-7.92, 0.0, 20.96], [-7.92, 3.7, 20.96], [-10.35, 1.85, 21.0], [-7.87, 5.56, 21.32], [-6.39, 3.44, 22.06], [-6.39, 0.26, 22.06], [-9.03, 3.44, 22.49], [-9.03, 0.26, 22.49], [-10.51, 5.56, 23.23], [-7.71, 1.85, 23.55], [0.0, 0.0, 23.58], [0.0, 3.7, 23.58], [-8.13, 5.56, 23.62], [-5.33, 1.85, 23.94], [-6.8, 3.96, 24.69], [-6.8, 7.15, 24.68], [-9.42, 3.97, 25.13], [-9.42, 7.14, 25.12], [-8.01, 1.85, 25.86], [-5.44, 5.56, 26.17], [-7.91, 0.01, 26.24], [-7.91, 3.7, 26.23], [-10.33, 1.84, 26.2], [-7.81, 5.56, 26.63], [-6.32, 3.44, 27.2], [-6.32, 0.26, 27.18], [-8.98, 3.46, 27.85], [-8.99, 0.24, 27.84], [-10.3, 5.55, 28.65], [-7.9, 1.85, 29.24], [-0.13, 0.05, 28.77], [-0.11, 3.64, 28.74], [-7.96, 5.57, 28.99], [-5.08, 1.86, 29.28], [-6.73, 3.85, 29.85], [-6.73, 7.3, 29.83], [-5.31, 4.8, 53.63], [-7.86, 5.5, 52.71], [-7.62, 0.75, 51.61], [-7.09, 3.75, 49.68], [-6.16, 6.92, 48.68], [-9.44, 7.1, 47.65], [-5.34, 5.02, 45.8], [-7.92, 5.68, 44.79], [-7.68, 0.93, 43.76], [-7.1, 3.79, 41.92], [-6.16, 6.92, 40.91], [-9.44, 7.1, 39.88], [-5.34, 5.02, 38.03], [-7.92, 5.68, 37.02], [-7.7, 0.92, 35.98], [-7.22, 3.77, 34.14], [-6.26, 6.92, 33.2], [-9.37, 7.15, 32.12], [-1.79, 7.27, 53.63], [-4.34, 0.56, 52.71], [-4.1, 3.22, 51.61], [-3.57, 6.22, 49.68], [-2.64, 1.98, 48.68], [-5.92, 2.16, 47.65], [-1.82, 0.08, 45.8], [-4.4, 0.74, 44.79], [-4.16, 3.4, 43.76], [-3.58, 6.26, 41.92], [-2.64, 1.98, 40.91], [-5.92, 2.16, 39.88], [-1.82, 0.08, 38.03], [-4.4, 0.74, 37.02], [-4.19, 3.41, 36.0], [-3.63, 6.37, 34.17], [-2.81, 2.13, 32.88], [-6.19, 2.11, 32.13], [-8.83, 2.33, 53.63], [-0.82, 3.03, 52.71], [-0.58, 5.69, 51.61], [-0.05, 1.28, 49.68], [-9.68, 4.45, 48.68], [-2.4, 4.63, 47.65], [-8.86, 2.55, 45.8], [-0.88, 3.21, 44.79], [-0.64, 5.87, 43.76], [-0.06, 1.32, 41.92], [-9.68, 4.45, 40.91], [-2.4, 4.63, 39.88], [-8.86, 2.55, 38.03], [-0.88, 3.21, 37.02], [-0.62, 5.87, 36.02], [-0.21, 1.42, 33.92], [-9.74, 4.47, 32.94], [-2.48, 4.85, 32.12]], "relaxed_positions_A": [[-3.79, 3.61, 6.85], [-3.79, 0.1, 6.85], [-5.51, 5.56, 7.39], [-2.62, 1.85, 7.71], [-5.15, 7.35, 7.94], [-5.15, 3.76, 7.94], [-2.66, 5.56, 7.42], [-0.27, 1.85, 8.04], [-1.57, 3.95, 8.86], [-1.57, 7.16, 8.86], [-4.24, 3.95, 9.5], [-4.24, 7.16, 9.5], [-2.76, 1.85, 10.07], [-0.25, 5.56, 10.49], [-2.65, 7.4, 10.45], [-2.65, 3.71, 10.45], [-5.14, 1.85, 10.49], [-2.56, 5.56, 10.83], [-1.14, 3.44, 11.57], [-1.14, 0.27, 11.57], [-3.76, 3.45, 12.0], [-3.76, 0.26, 12.0], [-5.23, 5.56, 12.75], [-2.43, 1.85, 13.06], [-5.28, 0.0, 13.1], [-5.28, 3.7, 13.1], [-2.85, 5.56, 13.14], [-0.05, 1.85, 13.45], [-1.53, 3.97, 14.2], [-1.53, 7.15, 14.2], [-4.17, 3.97, 14.62], [-4.17, 7.15, 14.62], [-2.69, 1.85, 15.37], [-0.21, 5.56, 15.68], [-2.64, 0.0, 15.72], [-2.64, 3.7, 15.72], [-5.07, 1.85, 15.76], [-2.59, 5.56, 16.07], [-1.11, 3.44, 16.82], [-1.11, 0.26, 16.82], [-3.75, 3.44, 17.24], [-3.75, 0.26, 17.24], [-5.23, 5.56, 17.99], [-2.43, 1.85, 18.3], [-5.28, 0.0, 18.34], [-5.28, 3.7, 18.34], [-2.85, 5.56, 18.38], [-0.05, 1.85, 18.69], [-1.53, 3.97, 19.44], [-1.53, 7.15, 19.44], [-4.17, 3.97, 19.86], [-4.17, 7.15, 19.86], [-2.69, 1.85, 20.61], [-0.21, 5.56, 20.92], [-2.64, 0.0, 20.96], [-2.64, 3.7, 20.96], [-5.07, 1.85, 21.0], [-2.59, 5.56, 21.32], [-1.11, 3.44, 22.06], [-1.11, 0.26, 22.06], [-3.75, 3.44, 22.49], [-3.75, 0.26, 22.49], [-5.23, 5.56, 23.23], [-2.43, 1.85, 23.55], [-5.28, 0.0, 23.58], [-5.28, 3.7, 23.58], [-2.85, 5.56, 23.62], [-0.05, 1.85, 23.94], [-1.53, 3.95, 24.66], [-1.52, 7.16, 24.67], [-4.17, 3.95, 25.12], [-4.16, 7.16, 25.11], [-2.67, 1.85, 25.87], [-0.18, 5.56, 26.18], [-2.65, 0.01, 26.21], [-2.65, 3.7, 26.21], [-5.0, 1.85, 26.21], [-2.56, 5.56, 26.51], [-1.03, 3.5, 27.19], [-1.04, 0.2, 27.23], [-3.69, 3.5, 27.75], [-3.7, 0.21, 27.75], [-5.18, 5.56, 28.56], [-2.64, 1.83, 29.04], [-5.47, 0.02, 28.7], [-5.47, 3.7, 28.71], [-2.78, 5.56, 28.76], [-10.51, 1.86, 29.12], [-1.61, 3.79, 29.76], [-1.64, 7.28, 29.79], [-9.07, 3.61, 6.85], [-9.07, 0.1, 6.85], [-0.23, 5.56, 7.39], [-7.9, 1.85, 7.71], [-10.43, 7.35, 7.94], [-10.43, 3.76, 7.94], [-7.94, 5.56, 7.42], [-5.55, 1.85, 8.04], [-6.85, 3.95, 8.86], [-6.85, 7.16, 8.86], [-9.52, 3.95, 9.5], [-9.53, 7.16, 9.5], [-8.04, 1.85, 10.07], [-5.53, 5.56, 10.49], [-7.93, 7.4, 10.45], [-7.93, 3.71, 10.45], [-10.42, 1.85, 10.49], [-7.85, 5.56, 10.83], [-6.43, 3.44, 11.57], [-6.43, 0.27, 11.57], [-9.05, 3.45, 12.0], [-9.05, 0.26, 12.0], [-10.51, 5.56, 12.75], [-7.71, 1.85, 13.06], [0.0, 0.0, 13.1], [0.0, 3.7, 13.1], [-8.13, 5.56, 13.14], [-5.33, 1.85, 13.45], [-6.81, 3.97, 14.2], [-6.81, 7.15, 14.2], [-9.45, 3.97, 14.62], [-9.45, 7.15, 14.62], [-7.97, 1.85, 15.37], [-5.49, 5.56, 15.68], [-7.92, 0.0, 15.72], [-7.92, 3.7, 15.72], [-10.35, 1.85, 15.76], [-7.87, 5.56, 16.07], [-6.39, 3.44, 16.82], [-6.39, 0.26, 16.82], [-9.03, 3.44, 17.24], [-9.03, 0.26, 17.24], [-10.51, 5.56, 17.99], [-7.71, 1.85, 18.3], [0.0, 0.0, 18.34], [0.0, 3.7, 18.34], [-8.13, 5.56, 18.38], [-5.33, 1.85, 18.69], [-6.81, 3.97, 19.44], [-6.81, 7.15, 19.44], [-9.45, 3.97, 19.86], [-9.45, 7.15, 19.86], [-7.97, 1.85, 20.61], [-5.49, 5.56, 20.92], [-7.92, 0.0, 20.96], [-7.92, 3.7, 20.96], [-10.35, 1.85, 21.0], [-7.87, 5.56, 21.32], [-6.39, 3.44, 22.06], [-6.39, 0.26, 22.06], [-9.03, 3.44, 22.49], [-9.03, 0.26, 22.49], [-10.51, 5.56, 23.23], [-7.71, 1.85, 23.55], [0.0, 0.0, 23.58], [0.0, 3.7, 23.58], [-8.13, 5.56, 23.62], [-5.33, 1.85, 23.94], [-6.82, 3.95, 24.67], [-6.82, 7.16, 24.66], [-9.45, 3.97, 25.13], [-9.45, 7.14, 25.12], [-8.01, 1.85, 25.87], [-5.48, 5.56, 26.13], [-7.95, 0.0, 26.21], [-7.95, 3.7, 26.21], [-10.34, 1.83, 26.24], [-7.83, 5.56, 26.55], [-6.32, 3.45, 27.18], [-6.32, 0.25, 27.17], [-8.98, 3.51, 27.78], [-8.98, 0.18, 27.77], [-10.48, 5.54, 28.65], [-7.91, 1.85, 28.98], [-0.21, 0.0, 28.83], [-0.19, 3.67, 28.74], [-8.06, 5.56, 28.82], [-5.21, 1.86, 29.12], [-6.83, 3.84, 29.77], [-6.84, 7.3, 29.75], [-5.35, 4.84, 53.29], [-7.9, 5.55, 52.37], [-7.67, 0.79, 51.28], [-7.14, 3.8, 49.35], [-6.2, 6.96, 48.34], [-9.49, 7.14, 47.31], [-5.39, 5.07, 45.47], [-7.96, 5.73, 44.46], [-7.73, 0.97, 43.43], [-7.15, 3.83, 41.58], [-6.2, 6.96, 40.57], [-9.49, 7.14, 39.55], [-5.39, 5.07, 37.7], [-7.96, 5.73, 36.69], [-7.72, 0.99, 35.67], [-7.23, 3.81, 33.88], [-6.28, 6.9, 33.0], [-9.44, 7.19, 31.8], [-1.83, 7.31, 53.29], [-4.38, 0.61, 52.37], [-4.15, 3.26, 51.28], [-3.62, 6.27, 49.35], [-2.68, 2.02, 48.34], [-5.97, 2.2, 47.31], [-1.87, 0.13, 45.47], [-4.44, 0.79, 44.46], [-4.21, 3.44, 43.43], [-3.63, 6.3, 41.58], [-2.68, 2.02, 40.57], [-5.97, 2.2, 39.55], [-1.87, 0.13, 37.7], [-4.44, 0.79, 36.69], [-4.23, 3.49, 35.68], [-3.63, 6.38, 33.93], [-2.94, 2.04, 32.71], [-6.17, 2.12, 31.93], [-8.87, 2.37, 53.29], [-0.86, 3.08, 52.37], [-0.63, 5.73, 51.28], [-0.1, 1.33, 49.35], [-9.72, 4.49, 48.34], [-2.45, 4.67, 47.31], [-8.91, 2.6, 45.47], [-0.92, 3.26, 44.46], [-0.69, 5.91, 43.43], [-0.11, 1.36, 41.58], [-9.72, 4.49, 40.57], [-2.45, 4.67, 39.55], [-8.91, 2.6, 37.7], [-0.92, 3.26, 36.69], [-0.66, 5.95, 35.69], [-0.19, 1.46, 33.58], [-9.82, 4.39, 32.69], [-2.54, 4.77, 31.89]], "largest_force_eV_per_A": 0.051}, "notes_on_the_results": {"warnings": ["In r²SCAN's narrower gaps the two crystals' bands overlap, so charge that passes between them may make the offsets too small."]}, "run_times": ["structure search with the learned potential PET-MAD and D3 (234 atoms): 429 s on 16 vCPUs (AMD EPYC).", "r²SCAN+rVV10 potentials and edges of a bulk crystal in our DFT code, 2 runs (3 to 20 atoms): 4 to 11 s each on 16 vCPUs (AMD EPYC).", "HSE06 band edges of a bulk crystal in our DFT code, 2 runs (3 to 20 atoms): 7 to 27 s each on 16 vCPUs (AMD EPYC).", "r²SCAN+rVV10 relaxation of a slab in our DFT code, 4 runs (54 to 234 atoms): 133 to 3,726 s each on 16 vCPUs (Intel Xeon).", "r²SCAN+rVV10 single point of a slab in our DFT code (234 atoms): 530 s on 60 vCPUs (Intel Xeon).", "r²SCAN+rVV10 single point of a slab in our DFT code, 2 runs (54 to 180 atoms): 48 to 561 s each on 16 vCPUs (Intel Xeon)."]}